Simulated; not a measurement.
{"title": "A molecule parts over two of the surface's atoms (the etchant: HBr; the proton's relay: none; the surface: bare InP(110); the earlier steps: 2 × HBr on one In; the atoms to which its halves are drawn: In and P)", "sort": "a molecule parts over two of the surface's atoms", "series": [{"series": "A molecule parts over two of the surface's atoms (the etchant: HBr; the proton's relay: none; the earlier steps: 2 × HBr on one cation; the atoms to which its halves are drawn: a cation and P)", "what_changes": "the surface and its site", "here": "bare InP(110); In and P"}, {"series": "A molecule parts over two of the surface's atoms (the etchant: HBr; the proton's relay: none; the surface: bare InP(110); the atoms to which its halves are drawn: In and P; the earlier steps' gas: HBr)", "what_changes": "the number of earlier steps on that atom", "here": "2"}, {"series": "A molecule parts over two of the surface's atoms (the etchant: HX; the proton's relay: none; the surface: bare InP(110); the earlier steps: 2 × HX on one In; the atoms to which its halves are drawn: In and P)", "what_changes": "the halogen X", "here": "Br"}], "method": "The structures were to be converged with r²SCAN+rVV10 on a slab, in the DFT code, after any search for them with a learned potential.", "no_result": "The step wasn't searched, since the product of the earlier step *InBr + *P + HBr(g) → *InBr–Br + *P–H rearranged as it relaxed. ", "run_times": ["search for the lowest product with the learned potential PET-MAD and D3(BJ), 3 runs (62 to 64 atoms): 102 to 175 s each on 16 vCPUs (AMD EPYC).", "r²SCAN+rVV10 relaxation, with the learned potential PET-MAD choosing the steps, 7 runs (60 to 64 atoms): 28 to 406 s each on 16 vCPUs (AMD EPYC, Intel Xeon).", "r²SCAN+rVV10 single point, with a search for lower electronic states, 7 runs (60 to 64 atoms): 65 to 210 s each on 16 vCPUs (AMD EPYC, Intel Xeon).", "r²SCAN+rVV10 relaxation of a molecule in the DFT code, with the learned potential PET-MAD choosing the steps (2 atoms): 11 s on 8 vCPUs (AMD EPYC).", "r²SCAN+rVV10 single point of a molecule in the DFT code, with a search for lower electronic states (2 atoms): 13 s on 8 vCPUs (AMD EPYC)."]}